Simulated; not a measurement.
{"formula": "BiAuO3", "space_group": "Pbcm", "property": "Bader charges", "method": {"name": "r²SCAN, with Bader's analysis of the density", "program": "our DFT code", "known_error": "In our tests on over 100 crystals, our DFT code's and VASP's mean charges of an element differed by 0.01 e in the median, and by about 0.3 e at most, in perchlorates, where our DFT code's match a calculation with all the electrons."}, "notes": ["Sites are numbered by element in the order of the structure's list, and are given only where an element's atoms differ by 0.05 e or more.", "A Bader charge is not an oxidation state: in a salt it's usually smaller, and in an alloy it also counts how the atoms share the space.", "Our own script averages the atoms' charges, and gives any maximum of the density on a bond between two like atoms of a non-metal or metalloid to those atoms.", "The values leave out spin–orbit coupling."], "caution": "The crystal's structure or ground state is in some doubt; see the notes after the results.", "values": {"mean_charges_e": {"Bi": 2.0, "Au": 1.14, "O": -1.05}, "charges_of_unlike_sites_e": {"O1": -0.94, "O2": -1.1}, "mean_basin_volumes_Å3": {"Bi": 17.6, "Au": 18.9, "O": 12.6}}, "structure": {"cell": {"a": 4.057, "b": 13.06, "c": 5.599}, "sites": [["Bi", "4d", 0.2044, 0.0765, 0.25], ["Au", "4d", 0.4119, 0.8293, 0.25], ["O", "4c", 0.3461, 0.25, 0], ["O", "8e", 0.2299, 0.5732, 0.5109]], "relaxed_in": "r²SCAN", "starting_structure": "a guess, made by putting other elements into another crystal's structure, and relaxing or resizing it with learned potentials"}, "ground_state": {"method": "r²SCAN", "program": "our DFT code", "energy_above_hull_meV_per_atom": 5, "magnetic_order": "none"}, "notes_on_the_results": {"notes": ["The remaining notes are on the crystal's structure and ground state.", "In our tests on compounds of Rh, Ir, Pd, Pt or Au with oxygen or a halogen, so narrow a gap in r²SCAN was typically 45 to 65% narrower than HSE06's, which may itself be too wide."]}, "run_times": {"this_property": ["Our DFT code, r²SCAN single point with Bader charges (20 atoms, 140 k-points): 34 s on 4 vCPUs (AMD EPYC)."]}}